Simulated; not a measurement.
{"reaction": "Nb(CH3)3Cl2 + SiH3N(CH3)2 → Nb(N(CH3)2)(CH3)2Cl2 + SiH3CH3", "what": "Exchange of ligands in the gas: CH3 on Nb changes places with N(CH3)2 on the Si of SiH3N(CH3)2.", "about": "One reaction of two uncharged molecules in the gas. The first is a precursor for atomic layer or chemical vapour deposition, a fragment of one or the product of its earlier exchanges, and the other a co-reactant, etchant, by-product or radical that it may meet. Such reactions run where doses overlap, and are only analogues of those on a surface. The reaction was listed by rule, so the same pair may react faster in another way, and its molecules may never have been made. Each is taken as a monomer, though some, such as BH3 and many of Al's, dimerise. Formulas show which atoms are joined, and no multiple bonds.", "method": {"program": "PySCF 2.15.1, in Gaussian basis sets with density fitting. Elements beyond Kr have scalar-relativistic core potentials, and lighter ones no relativity.", "search": "The learned potential OrbMol-v2 searched each molecule's shapes, conformers and spins. It sought the path from random guesses with the bonds half made, and by drawing the free molecules together, and followed each saddle down on both sides. Isomers of one complex are taken to interconvert freely.", "structures": "The lowest few forms of each molecule and the lowest path's saddles were relaxed in ωB97X-D3(BJ), in def2-TZVP with def2-SVP on C and H. So were that path's intermediates, and the reactants' complex and the deepest one where the potential binds them by over 34 kJ/mol, in one whole spin. That functional also gave the harmonic vibrations (by finite differences), the dipoles, the Mayer bond orders and the Hirshfeld charges, whose free atoms are spherical, spin-restricted Hartree–Fock ones.", "energies": "Single points on those structures in def2-TZVPD, with no counterpoise correction. ωB97M-V is the main method, and each molecule has the spin that is lowest in it. Open shells are unrestricted, and so is a singlet saddle, pair's complex or molecule with a partly filled d shell, where ωB97X-D3(BJ) finds that lower. Those states were tested for stability only in that functional, from which the others start. The d⁰ molecules of Cr, Ru and Os were tested too, unless a doubt says otherwise, but are taken as open shells only where all four functionals prefer that by 8 kJ/mol or more, since exact exchange favours it. Other singlet molecules are restricted and untested. r²SCAN has no exact exchange, and usually puts barriers too low. Spin–orbit coupling is left out, but for the levels of free O, OH and halogen atoms, which are from separate first-order PBE0 runs in our DFT code.", "CCSD(T)": "On restricted Hartree–Fock orbitals with a frozen core, in def2-TZVPP, plus MP2's change on going to def2-QZVPP. It isn't extrapolated to a complete basis. Transition metals' outer s and p shells, and the d shells of Ga to Br and In to I, are correlated in these valence bases with no counterpoise correction, which overbinds their saddles and complexes (by up to 26 kJ/mol, or 39%, in a few tests in MP2).", "thermal_terms": "Ideal gases at 1 bar, of rigid rotors with unscaled harmonic vibrations, each in one conformer. The entropy of modes under about 100 cm⁻¹ is damped by Grimme's formula. All the methods share these terms.", "rates": "Transition-state theory from the free reactants over each saddle, with Eckart's tunnelling. That is in series with their meeting, as hard spheres 5 Å across, and with the products' parting, by detailed balance with such a meeting (or for a single product, with its falling apart at kT/h). They're forward rates, in the limit of high pressure, with any complex in a steady state. An error of 10 kJ/mol changes one eightfold at 300 °C. The shared entropies' error can be tenfold too, and isn't in the spread."}, "known_errors": ["Against measurements on small molecules, ωB97M-V missed three of our five marks. Its reaction enthalpies are off by 7 kJ/mol on average (8%) in 27 cases with no transition metal, which passed, and by 20 (24%) in 14 with one, which missed. Its 16 rates of abstraction are off threefold on average, which passed. Its 12 other rates are off twentyfold, and their changes between like cases by 106%, which missed. The worst are its only two of transition metals: Ti(NMe2)4 with NH3 is ten million times too slow, for no known reason, and Fe(CO)4 with H2, which changes spin, 20,000 times too fast. Its 20 activation energies are off by 7 kJ/mol (42%), which missed. In that order CCSD(T), which lacks that Ti case, is off by 6%, 16%, elevenfold, eightfold and 21%. Four more cases have no calculated rate. Nearly all the rates are of silanes and germanes, and none is of Mo, W, Ru, Rh or Ir, nor of an exchange between centres, a silylation, an addition to an oxo or a transfer of O.", "In 47 random cases with a rate, most of them small, a separate search from other random starts gave one over ten times higher in 1 (2%), by 300,000 times, and over ten times lower in 2.", "DFT refines only the potential's lowest saddle for a stage, unless that fails. "], "molecules": {"Nb(CH3)3Cl2": {"spin": "singlet", "reacting_bonds": ["Nb–C 2.13 Å, order 1.13"], "charges_e": ["Nb +0.79"], "dipole_D": 0.05, "symmetry_number": 6}, "SiH3N(CH3)2": {"spin": "singlet", "reacting_bonds": ["Si–N 1.72 Å, order 1.11"], "charges_e": ["Si +0.34"], "dipole_D": 1.06, "symmetry_number": 1}, "Nb(N(CH3)2)(CH3)2Cl2": {"spin": "singlet", "reacting_bonds": ["Nb–N 1.90 Å, order 1.18"], "charges_e": ["Nb +0.76"], "dipole_D": 3.28, "symmetry_number": 2}, "SiH3CH3": {"spin": "singlet", "reacting_bonds": ["Si–C 1.87 Å, order 1.10"], "charges_e": ["Si +0.31"], "dipole_D": 0.83, "symmetry_number": 3}}, "reaction_enthalpy_at_298_K_kJ_mol": {"ωB97M-V": -78.3, "PW6B95-D3(BJ)": -82.9, "PBE0-D3(BJ)": -86.6, "r²SCAN-D4": -88.0, "CCSD(T)": -88.2, "range": "9.9 kJ/mol, 12% of their mean size", "signs": "agree"}, "of_which_zero_point_kJ_mol": 3.1, "reaction_entropy_at_298_K_J_mol_K": -17.4, "ωB97M-V_reaction_free_energy_at_1_bar_kJ_mol": {"100 °C": -71.8, "200 °C": -70.0, "300 °C": -68.2, "400 °C": -66.4}, "paths": [{"whole_spin": "singlet", "tries": 128, "path": "The lowest found. A lower one may exist.", "stages": [{"saddle_between": "the reactants' complex and the products' complex, by descents on the potential, whose saddle is like this one", "imaginary_mode_cm-1": "249i", "enthalpy_over_the_free_reactants_at_298_K_kJ_mol": {"ωB97M-V": 79.4, "PW6B95-D3(BJ)": 64.4, "PBE0-D3(BJ)": 71.4, "r²SCAN-D4": 82.6, "range": "18.2 kJ/mol, 24% of their mean size", "signs": "agree"}, "of_which_zero_point_kJ_mol": 20.7, "entropy_at_298_K_J_mol_K": -241.0, "parting": ["Nb–C 2.43 Å, order 0.55", "Si–N 1.87 Å, order 0.72"], "forming": ["Nb–N 2.22 Å, order 0.50", "Si–C 2.13 Å, order 0.61"], "other_bonds_between_the_two": ["Nb–Si 2.68 Å, order 0.36", "Nb–H 2.08 Å, order 0.25"], "charge_on_the_first_reactants_atoms_e": -0.09, "structure_Å": "Nb 0.00 0.00 0.00; C 0.72 -0.54 1.98; H 1.47 -1.33 1.80; H 1.22 0.31 2.45; H -0.07 -0.94 2.63; C 0.56 -1.13 -1.76; H 1.07 -0.48 -2.48; H 1.29 -1.85 -1.36; H -0.26 -1.68 -2.24; C -1.86 0.98 1.22; H -1.06 1.00 1.98; H -2.59 0.22 1.52; H -2.33 1.97 1.33; Cl 2.20 0.82 -0.14; Cl -1.24 -2.01 0.40; C -0.15 3.17 0.06; H 0.94 3.36 0.03; H -0.43 2.99 1.10; H -0.67 4.07 -0.30; N -0.47 2.02 -0.79; C 0.05 2.26 -2.15; H -0.38 3.19 -2.55; H 1.14 2.34 -2.12; H -0.23 1.44 -2.82; Si -2.19 1.29 -0.85; H -1.63 -0.06 -1.30; H -3.61 1.12 -0.42; H -2.48 1.96 -2.17"}], "lowest_complexes_found": [{"what": "the reactants' complex", "enthalpy_over_the_free_reactants_at_298_K_kJ_mol": {"ωB97M-V": -16.8, "PW6B95-D3(BJ)": -12.2, "PBE0-D3(BJ)": -6.0, "r²SCAN-D4": 1.6, "range": "18.4 kJ/mol, 201% of their mean size", "signs": "too near zero to tell"}, "entropy_at_298_K_J_mol_K": -211.8, "parting": ["Nb–C 2.17 Å, order 1.12", "Si–N 1.80 Å, order 0.83"], "forming": ["Nb–N 2.44 Å, order 0.29", "Si–C 3.86 Å, order 0.00"], "charge_on_the_first_reactants_atoms_e": -0.13}]}], "rates": {"°C": [100, 200, 300, 400], "log10_rate_constant_cm3_per_molecule_and_s": {"ωB97M-V": [-30.0, -27.3, -25.5, -24.2], "PW6B95-D3(BJ)": [-27.9, -25.6, -24.1, -23.0], "PBE0-D3(BJ)": [-28.8, -26.4, -24.8, -23.6], "r²SCAN-D4": [-30.4, -27.6, -25.8, -24.5], "range": [2.5, 2.0, 1.7, 1.5]}, "ωB97M-V_log10_chance_per_collision": [-20.4, -17.8, -16.1, -14.8], "ωB97M-V_limited_at_300_°C_by": "a saddle", "ωB97M-V_tunnelling_factor_at_the_highest_saddle": [1.0, 1.0, 1.0, 1.0]}, "run_times": ["search over shapes, conformers and spins, with the learned potential OrbMol-v2, 4 runs (8 to 20 atoms): 14 to 65 s each on 4 vCPUs (AMD EPYC, Intel Xeon).", "ωB97X-D3(BJ) relaxations and vibrations, and single points in four functionals, in PySCF, 2 runs (15 to 20 atoms): 662 to 2,085 s each on 8 vCPUs (AMD EPYC, Intel Xeon).", "ωB97X-D3(BJ) relaxations and vibrations, and single points in four functionals, in PySCF, 2 runs (8 to 13 atoms): 72 to 245 s each on 4 vCPUs (AMD EPYC).", "search for a reaction's path, with the learned potential OrbMol-v2, 2 runs (28 atoms): 1,383 to 1,613 s each on 16 vCPUs (AMD EPYC).", "ωB97X-D3(BJ) saddle search and vibrations, and single points in four functionals, in PySCF (28 atoms): 2,519 s on 16 vCPUs (AMD EPYC).", "ωB97X-D3(BJ) relaxation of a complex, its vibrations, and single points in four functionals, in PySCF (28 atoms): 5,499 s on 16 vCPUs (AMD EPYC).", "CCSD(T) in a triple-zeta basis, and MP2 in that and a quadruple-zeta one, in PySCF (15 atoms): 2,659 s on 16 vCPUs (Intel Xeon).", "CCSD(T) in a triple-zeta basis, and MP2 in that and a quadruple-zeta one, in PySCF (13 atoms): 349 s on 8 vCPUs (AMD EPYC).", "CCSD(T) in a triple-zeta basis, and MP2 in that and a quadruple-zeta one, in PySCF (20 atoms): 6,503 s on 32 vCPUs (Intel Xeon).", "CCSD(T) in a triple-zeta basis, and MP2 in that and a quadruple-zeta one, in PySCF (8 atoms): 39 s on 4 vCPUs (AMD EPYC)."]}